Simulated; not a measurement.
{"material": "F-43m InAs(100) on C2/m Ga₂O₃(100)", "family": "junctions of semiconductors and insulators", "design": {"substrate": "Ga2O3", "film": "InAs", "fit": 1}, "method": "One abrupt interface between two stoichiometric slabs in vacuum, at 0 K, with the film strained to the substrate. Indices are on the axes of each space group's standard setting. Each crystal was relaxed beforehand in r²SCAN+rVV10 in VASP. The learned potential PET-MAD ranked its faces and endings, and with D3 chose the arrangement, and but for magnetic metals and some other magnets set the film's thinning and inner displacements and each slab's far face, which DFT holds as they are. r²SCAN+rVV10 in our DFT code (PAW, 480 eV, dipole correction) relaxed up to 6 Å on each side of the interface, and the same atoms of each slab alone, for up to three pairs of endings. The values are those of the pair with the highest work of separation less the cost of its two cuts, which is the potential's less what the bare slabs gain in DFT. Band edges are those of the unstrained bulk crystals in HSE06, plus any spin–orbit shift from r²SCAN in VASP, lined up by the atoms' potentials in each slab's middle, and followed to the interface along any field there.", "check_against_measurements": {"summary": "The valence offsets were compared with published measurements on 103 pairs, whatever face was measured, and the conduction offsets on 40, many of them derived from measured gaps. They were 0.91 and 0.93 eV off (root mean square). Half of the valence offsets were within 0.38 eV, but 19 missed by over 1 eV, and the worst by 3.9 eV. Sorted afterwards, those with a face that is said to be made neutral by a partly filled plane, or with a warning of a field, did no better than predicting no change, and those with a gap of over 6 eV were about 1.2 eV off. The work and the dipole are unchecked. About a fifth of the library was added after this comparison: most of its magnets, ordered alloys and semimetals, every crystal of over 24 atoms, and those with Pr, Nd or a noble gas.", "properties": {"valence offset": {"bar": "missed, with a mean error in a change of 0.92 eV, against a bar of 0.35 and 1.76 for predicting no change", "least_change_taken_as_resolved": "0.95 eV"}, "conduction offset": {"bar": "missed, with a mean error in a change of 0.70 eV, against a bar of 0.35 and 1.42 for predicting no change", "least_change_taken_as_resolved": "0.95 eV"}}}, "known_limit": "Our DFT code often warns that a k-mesh, which is shifted off Γ, lacks the crystal's symmetry. For 107 bulk crystals with that warning, the HSE06 gaps were within 0.1 eV of VASP's. Its effect on the slabs is untested.", "warnings": ["Nothing tests how far the two crystals would react in time, or whether this interface could be grown. Other faces, endings or oxygen contents can give very different values."], "caution": "Some of these results are doubtful; see the notes after them.", "substrate": {"formula": "Ga2O3", "space_group": "C2/m", "lattice_lengths_A": [12.235, 3.04, 5.807], "face": "(100)", "cells_in_the_ending": 1, "outer_planes_before_relaxing": "GaO₂, Ga at 1.0 Å, O₂ at 2.1 Å", "on_the_relaxed_bare_face": "each element's outermost atom lies at a depth of 0.0 Å for O and 0.3 Å for Ga", "hse06_gap_eV": 4.17, "r2scan_rvv10_gap_without_spin_orbit_coupling_eV": 2.97, "spin_orbit_coupling_included": true, "bare_ionisation_energy_eV": 8.14, "bare_electron_affinity_eV": 3.97}, "film": {"formula": "InAs", "space_group": "F-43m", "lattice_lengths_A": [6.088, 6.088, 6.088], "face": "(100)", "cells_in_the_ending": 2, "outer_planes_before_relaxing": "In, As₂ at 1.5 Å", "on_the_relaxed_bare_face": "each element's outermost atom lies at a depth of 0.0 Å for In and 0.2 Å for As", "note": "The lattice lengths are the unstrained crystal's, and the bare levels the strained film's.", "hse06_gap_eV": 0.29, "r2scan_rvv10_gap_without_spin_orbit_coupling_eV": 0.12, "spin_orbit_coupling_included": true, "bare_ionisation_energy_eV": 4.67, "bare_electron_affinity_eV": 4.38}, "fit": "2 cells of InAs(100) on 2 of Ga₂O₃(100), with [001] along [001], in 35.3 Å² and 112 atoms; the film is strained by −0.1% and −4.6% in the plane and +2.9% along its normal", "values": {"valence_offset_eV": 3.35, "conduction_offset_eV": -0.52, "work_of_separation_J_per_m2": 0.61, "shortest_distance_across_A": 2.28, "interface_dipole_eV": -0.11, "alignment": "straddling (type I), with the lower conduction edge in InAs and the higher valence edge in InAs"}, "standard_errors": {}, "definitions": {"valence_offset_eV": "The film's valence edge less the substrate's.", "conduction_offset_eV": "The film's conduction edge less the substrate's.", "work_of_separation_J_per_m2": "The energy to part the interface into two relaxed slabs, with the film still strained.", "shortest_distance_across_A": "The shortest distance between an atom of the substrate and one of the film.", "interface_dipole_eV": "How far joining raises the film's levels against the substrate's, from where a common vacuum level puts them."}, "search": ["the learned potential PET-MAD, with D3's dispersion, relaxed 32 placings of 2 pairs of endings, and has a work of separation of 0.61 J/m² for this one", "Ga₂O₃ ends, before relaxing and in one cell of its face, in GaO₂, Ga at 1.0 Å, O₂ at 2.1 Å", "InAs(100) is made neutral by a partly filled outer plane, and ends, before relaxing and in 2 cells of its face, in In, As₂ at 1.5 Å"], "other_endings": ["in the same DFT with InAs ending in As, In₂ at 1.5 Å, which ranks 0.60 J/m² behind: valence offset +3.64 eV, conduction offset −0.24 eV, dipole +1.42 eV and work of separation 0.37 J/m², with a bare ionisation energy of 5.92 eV for InAs and As–O nearest across (its joined cell's furthest atom, of In, moved 0.66 Å; less sure, for a field in a slab)"], "bonding": "shortest distance across 2.28 Å (In–O, the film's atom first); contacts within 1.17 times their covalent radii and 0.7 Å of both atoms' shortest: In–O 2.8 per nm² at 2.28 Å, As–Ga 2.8 per nm² at 2.82 Å", "structure": {"cell_A": [[0.0, 5.807, 0.0], [-6.079, 0.0, 0.0], [0.0, 0.0, 60.48]], "symbols": "O O Ga Ga O O Ga Ga O O O O Ga Ga O O Ga Ga O O O O Ga Ga O O Ga Ga O O O O Ga Ga O O Ga Ga O O O O Ga Ga O O Ga Ga O O O O Ga Ga O O Ga Ga O O O O Ga Ga O O Ga Ga O O O O Ga Ga O O Ga Ga O O In As As In In As As In In As As In In As As In In As As In In As As In In As As In In As As In", "substrate_atoms": 80, "positions_from_the_learned_potential_A": [[-1.52, 1.22, 6.81], [-1.52, 4.52, 6.83], [-3.04, 5.78, 7.09], [-1.52, 2.87, 7.69], [-3.04, 2.85, 8.75], [-3.04, 5.8, 8.98], [-1.52, 5.77, 9.99], [-0.0, 2.96, 10.7], [-1.52, 4.15, 10.83], [-1.52, 1.57, 10.9], [-3.04, 2.75, 12.72], [-0.0, 0.14, 12.81], [-1.52, 1.35, 12.89], [-3.04, 4.34, 13.7], [-1.52, 4.3, 14.74], [-1.52, 1.48, 14.82], [-3.04, 1.44, 15.86], [-1.52, 4.43, 16.67], [-3.04, 5.64, 16.75], [-3.04, 3.03, 16.84], [-1.52, 4.21, 18.66], [-1.52, 1.6, 18.75], [-3.04, 2.81, 18.83], [-1.52, 5.8, 19.64], [-3.04, 5.76, 20.68], [-3.04, 2.94, 20.76], [-1.52, 2.9, 21.8], [-0.0, 0.08, 22.61], [-1.52, 1.29, 22.69], [-1.52, 4.49, 22.78], [-3.03, 5.66, 24.61], [-0.01, 3.07, 24.7], [-1.52, 4.28, 24.77], [-3.01, 1.46, 25.53], [-1.53, 1.42, 26.62], [-1.52, 4.41, 26.74], [-3.05, 4.33, 27.73], [-1.48, 1.52, 28.56], [-3.06, 2.7, 28.66], [-3.08, 0.12, 28.78], [-4.56, 1.22, 6.81], [-4.56, 4.52, 6.83], [-0.0, 5.78, 7.09], [-4.56, 2.87, 7.69], [-0.0, 2.85, 8.75], [-0.0, 5.8, 8.98], [-4.56, 5.77, 9.99], [-3.04, 2.96, 10.7], [-4.56, 4.15, 10.83], [-4.56, 1.57, 10.9], [-6.08, 2.75, 12.72], [-3.04, 0.14, 12.81], [-4.56, 1.35, 12.89], [-6.08, 4.34, 13.7], [-4.56, 4.3, 14.74], [-4.56, 1.48, 14.82], [-6.08, 1.44, 15.86], [-4.56, 4.43, 16.67], [-6.08, 5.64, 16.75], [-6.08, 3.03, 16.84], [-4.56, 4.21, 18.66], [-4.56, 1.6, 18.75], [-6.08, 2.81, 18.83], [-4.56, 5.8, 19.64], [-6.08, 5.76, 20.68], [-6.08, 2.94, 20.76], [-4.56, 2.9, 21.8], [-3.04, 0.08, 22.61], [-4.56, 1.29, 22.69], [-4.56, 4.49, 22.78], [-0.01, 5.67, 24.62], [-3.03, 3.08, 24.7], [-4.56, 4.27, 24.76], [-0.02, 1.46, 25.54], [-4.55, 1.41, 26.53], [-4.56, 4.4, 26.72], [-6.07, 4.43, 27.77], [-4.6, 1.52, 28.39], [-6.06, 2.78, 28.61], [-6.04, 0.24, 28.7], [-0.06, 2.64, 53.67], [-1.83, 4.39, 53.51], [-4.36, 0.9, 53.51], [-3.09, 2.64, 51.89], [-0.05, 5.55, 51.85], [-4.61, 4.08, 50.29], [-1.57, 1.21, 50.29], [-0.06, 2.65, 48.73], [-3.09, 5.55, 48.73], [-1.58, 4.1, 47.16], [-4.61, 1.2, 47.16], [-3.09, 2.65, 45.6], [-0.06, 5.55, 45.6], [-4.61, 4.1, 44.03], [-1.58, 1.2, 44.03], [-0.06, 2.65, 42.47], [-3.09, 5.55, 42.47], [-1.58, 4.1, 40.9], [-4.61, 1.2, 40.9], [-3.09, 2.65, 39.33], [-0.06, 5.55, 39.33], [-4.61, 4.1, 37.77], [-1.58, 1.2, 37.77], [-0.06, 2.65, 36.2], [-3.09, 5.55, 36.2], [-1.56, 4.13, 34.66], [-4.62, 1.18, 34.66], [-3.09, 2.66, 33.11], [-0.04, 5.55, 33.03], [-4.89, 3.77, 31.51], [-1.37, 1.45, 31.46], [-3.12, 5.5, 30.98]], "relaxed_positions_A": [[-1.52, 1.22, 6.81], [-1.52, 4.52, 6.83], [-3.04, 5.78, 7.09], [-1.52, 2.87, 7.69], [-3.04, 2.85, 8.75], [-3.04, 5.8, 8.98], [-1.52, 5.77, 9.99], [-0.0, 2.96, 10.7], [-1.52, 4.15, 10.83], [-1.52, 1.57, 10.9], [-3.04, 2.75, 12.72], [0.0, 0.14, 12.81], [-1.52, 1.35, 12.89], [-3.04, 4.34, 13.7], [-1.52, 4.3, 14.74], [-1.52, 1.48, 14.82], [-3.04, 1.44, 15.86], [-1.52, 4.43, 16.67], [-3.04, 5.64, 16.75], [-3.04, 3.03, 16.84], [-1.52, 4.21, 18.66], [-1.52, 1.6, 18.75], [-3.04, 2.81, 18.83], [-1.52, 5.8, 19.64], [-3.04, 5.76, 20.68], [-3.04, 2.94, 20.76], [-1.52, 2.9, 21.8], [0.0, 0.08, 22.61], [-1.52, 1.29, 22.69], [-1.52, 4.49, 22.78], [-3.03, 5.67, 24.59], [-0.01, 3.07, 24.69], [-1.52, 4.28, 24.78], [-3.0, 1.46, 25.54], [-1.53, 1.42, 26.62], [-1.52, 4.41, 26.73], [-3.05, 4.33, 27.73], [-1.47, 1.51, 28.61], [-3.06, 2.7, 28.63], [-3.09, 0.12, 28.75], [-4.56, 1.22, 6.81], [-4.56, 4.52, 6.83], [-0.0, 5.78, 7.09], [-4.56, 2.87, 7.69], [-0.0, 2.85, 8.75], [-0.0, 5.8, 8.98], [-4.56, 5.77, 9.99], [-3.04, 2.96, 10.7], [-4.56, 4.15, 10.83], [-4.56, 1.57, 10.9], [-6.08, 2.75, 12.72], [-3.04, 0.14, 12.81], [-4.56, 1.35, 12.89], [-6.08, 4.34, 13.7], [-4.56, 4.3, 14.74], [-4.56, 1.48, 14.82], [-6.08, 1.44, 15.86], [-4.56, 4.43, 16.67], [-6.08, 5.64, 16.75], [-6.08, 3.03, 16.84], [-4.56, 4.21, 18.66], [-4.56, 1.6, 18.75], [-6.08, 2.81, 18.83], [-4.56, 5.8, 19.64], [-6.08, 5.76, 20.68], [-6.08, 2.94, 20.76], [-4.56, 2.9, 21.8], [-3.04, 0.08, 22.61], [-4.56, 1.29, 22.69], [-4.56, 4.49, 22.78], [-0.01, 5.67, 24.6], [-3.03, 3.07, 24.68], [-4.56, 4.27, 24.77], [-0.03, 1.46, 25.56], [-4.55, 1.42, 26.52], [-4.56, 4.39, 26.7], [-6.07, 4.42, 27.77], [-4.58, 1.51, 28.38], [-6.05, 2.76, 28.58], [-6.03, 0.23, 28.68], [-0.08, 2.63, 53.65], [-1.85, 4.38, 53.49], [-4.37, 0.9, 53.49], [-3.11, 2.64, 51.87], [-0.07, 5.54, 51.83], [-4.63, 4.08, 50.27], [-1.59, 1.2, 50.27], [-0.07, 2.64, 48.71], [-3.11, 5.54, 48.71], [-1.59, 4.09, 47.15], [-4.63, 1.19, 47.15], [-3.11, 2.64, 45.58], [-0.07, 5.54, 45.58], [-4.63, 4.09, 44.01], [-1.59, 1.19, 44.01], [-0.07, 2.64, 42.45], [-3.11, 5.54, 42.45], [-1.59, 4.09, 40.88], [-4.63, 1.19, 40.88], [-3.11, 2.64, 39.31], [-0.07, 5.54, 39.31], [-4.63, 4.09, 37.75], [-1.59, 1.19, 37.75], [-0.07, 2.64, 36.18], [-3.11, 5.54, 36.18], [-1.58, 4.12, 34.62], [-4.63, 1.17, 34.63], [-3.14, 2.68, 33.08], [-0.04, 5.52, 33.02], [-4.91, 3.77, 31.44], [-1.39, 1.43, 31.42], [-3.15, 5.48, 30.99]], "largest_force_eV_per_A": 0.066}, "notes_on_the_results": {"warnings": ["InAs's bare levels, and so the dipole, are those of its partly filled plane, and may be far from a real surface's. So may the line-up, where the crystals hardly bond.", "r²SCAN all but closes InAs's gap, so its edges are less sure.", "Alone, the slab of InAs has rearranged, moving an atom of In by 1.2 Å, much as in the joined cell. Its bare levels are that slab's, and the work is measured against it."]}, "run_times": ["structure search with the learned potential PET-MAD and D3 (112 atoms): 215 s on 16 vCPUs (AMD EPYC).", "r²SCAN+rVV10 potentials and edges of a bulk crystal in our DFT code, 2 runs (2 to 10 atoms): 4 to 6 s each on 16 vCPUs (AMD EPYC).", "HSE06 band edges of a bulk crystal in our DFT code, 2 runs (2 to 10 atoms): 6 to 10 s each on 16 vCPUs (AMD EPYC).", "r²SCAN+rVV10 relaxation of a slab in our DFT code, 5 runs (32 to 112 atoms): 47 to 448 s each on 16 vCPUs (AMD EPYC, Intel Xeon).", "r²SCAN+rVV10 single point of a slab in our DFT code, 5 runs (32 to 112 atoms): 19 to 132 s each on 16 vCPUs (AMD EPYC)."]}